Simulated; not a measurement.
{"material": "F-43m GaP(100) on P-42₁m BaSe₃(001)", "family": "junctions of semiconductors and insulators", "design": {"substrate": "BaSe3", "film": "GaP", "fit": 1}, "method": "One abrupt interface between two stoichiometric slabs in vacuum, at 0 K, with the film strained to the substrate. Indices are on the axes of each space group's standard setting. Each crystal was relaxed beforehand in r²SCAN+rVV10 in VASP. The learned potential PET-MAD ranked its faces and endings, and with D3 chose the arrangement, and but for magnetic metals and some other magnets set the film's thinning and inner displacements and each slab's far face, which DFT holds as they are. r²SCAN+rVV10 in our DFT code (PAW, 480 eV, dipole correction) relaxed up to 6 Å on each side of the interface, and the same atoms of each slab alone, for up to three pairs of endings. The values are those of the pair with the highest work of separation less the cost of its two cuts, which is the potential's less what the bare slabs gain in DFT. Band edges are those of the unstrained bulk crystals in HSE06, plus any spin–orbit shift from r²SCAN in VASP, lined up by the atoms' potentials in each slab's middle, and followed to the interface along any field there.", "check_against_measurements": {"summary": "The valence offsets were compared with published measurements on 103 pairs, whatever face was measured, and the conduction offsets on 40, many of them derived from measured gaps. They were 0.91 and 0.93 eV off (root mean square). Half of the valence offsets were within 0.38 eV, but 19 missed by over 1 eV, and the worst by 3.9 eV. Sorted afterwards, those with a face that is said to be made neutral by a partly filled plane, or with a warning of a field, did no better than predicting no change, and those with a gap of over 6 eV were about 1.2 eV off. The work and the dipole are unchecked. About a fifth of the library was added after this comparison: most of its magnets, ordered alloys and semimetals, every crystal of over 24 atoms, and those with Pr, Nd or a noble gas.", "properties": {"valence offset": {"bar": "missed, with a mean error in a change of 0.92 eV, against a bar of 0.35 and 1.76 for predicting no change", "least_change_taken_as_resolved": "0.95 eV"}, "conduction offset": {"bar": "missed, with a mean error in a change of 0.70 eV, against a bar of 0.35 and 1.42 for predicting no change", "least_change_taken_as_resolved": "0.95 eV"}}}, "known_limit": "Our DFT code often warns that a k-mesh, which is shifted off Γ, lacks the crystal's symmetry. For 107 bulk crystals with that warning, the HSE06 gaps were within 0.1 eV of VASP's. Its effect on the slabs is untested.", "warnings": ["Nothing tests how far the two crystals would react in time, or whether this interface could be grown. Other faces, endings or oxygen contents can give very different values."], "caution": "Some of these results are doubtful; see the notes after them.", "substrate": {"formula": "BaSe3", "space_group": "P-42_1m", "lattice_lengths_A": [7.308, 7.308, 4.229], "face": "(001)", "cells_in_the_ending": 1, "outer_planes_before_relaxing": "Se₂, Se at 1.3 Å, Ba₂ at 2.1 Å, Se at 2.8 Å (the cut goes through a plane of Se₄, and leaves it partly filled, with Se₂)", "on_the_relaxed_bare_face": "each element's outermost atom lies at a depth of 0.0 Å for Se and 1.9 Å for Ba", "hse06_gap_eV": 1.86, "r2scan_rvv10_gap_without_spin_orbit_coupling_eV": 1.33, "spin_orbit_coupling_included": true, "bare_ionisation_energy_eV": 6.42, "bare_electron_affinity_eV": 4.56}, "film": {"formula": "GaP", "space_group": "F-43m", "lattice_lengths_A": [5.434, 5.434, 5.434], "face": "(100)", "cells_in_the_ending": 2, "outer_planes_before_relaxing": "P, Ga₂ at 1.4 Å, P₂ at 2.7 Å", "on_the_relaxed_bare_face": "each element's outermost atom lies at a depth of 0.0 Å for P and 1.6 Å for Ga", "note": "The lattice lengths are the unstrained crystal's, and the bare levels the strained film's.", "hse06_gap_eV": 2.21, "r2scan_rvv10_gap_without_spin_orbit_coupling_eV": 1.79, "spin_orbit_coupling_included": true, "bare_ionisation_energy_eV": 6.41, "bare_electron_affinity_eV": 4.2}, "fit": "4 cells of GaP(100) on 1 of BaSe₃(001), with [01-1] along [100], in 53.4 Å² and 104 atoms; the film is strained by −4.9% and −4.9% in the plane and +4.5% along its normal", "values": {"valence_offset_eV": 0.48, "conduction_offset_eV": 0.83, "work_of_separation_J_per_m2": 1.92, "shortest_distance_across_A": 2.2, "interface_dipole_eV": 0.47, "alignment": "staggered (type II), with the lower conduction edge in BaSe₃ and the higher valence edge in GaP"}, "standard_errors": {}, "definitions": {"valence_offset_eV": "The film's valence edge less the substrate's.", "conduction_offset_eV": "The film's conduction edge less the substrate's.", "work_of_separation_J_per_m2": "The energy to part the interface into two relaxed slabs, with the film still strained.", "shortest_distance_across_A": "The shortest distance between an atom of the substrate and one of the film.", "interface_dipole_eV": "How far joining raises the film's levels against the substrate's, from where a common vacuum level puts them."}, "search": ["the learned potential PET-MAD, with D3's dispersion, relaxed 32 placings of 2 pairs of endings, and has a work of separation of 1.81 J/m² for this one", "BaSe₃ ends, before relaxing and in one cell of its face, in Se₂, Se at 1.3 Å, Ba₂ at 2.1 Å, Se at 2.8 Å (the cut goes through a plane of Se₄, and leaves it partly filled, with Se₂)", "GaP(100) is made neutral by a partly filled outer plane, and ends, before relaxing and in 2 cells of its face, in P, Ga₂ at 1.4 Å, P₂ at 2.7 Å"], "other_endings": ["in the same DFT with GaP ending in Ga, P₂ at 1.4 Å, Ga₂ at 2.7 Å, which ranks 0.69 J/m² behind: valence offset +0.47 eV, conduction offset +0.82 eV, dipole −0.95 eV and work of separation 0.96 J/m², with a bare ionisation energy of 5.00 eV for GaP and P–Se nearest across (its joined cell's furthest atom, of Se, moved 1.64 Å; less sure, for states deep in a bare slab's gap, a rearranged joined cell and the start of a reaction or of mixing)"], "bonding": "shortest distance across 2.20 Å (P–Se, the film's atom first); contacts within 1.17 times their covalent radii and 0.7 Å of both atoms' shortest: P–Se 1.9 per nm² at 2.20 Å, Ga–Se 7.5 per nm² at 2.37–2.49 Å, P–Ba 3.7 per nm² at 3.14–3.37 Å", "structure": {"cell_A": [[7.308, 0.0, 0.0], [0.0, 7.308, 0.0], [0.0, 0.0, 60.48]], "symbols": "Se Se Se Ba Ba Se Se Se Se Se Se Ba Ba Se Se Se Se Se Se Ba Ba Se Se Se Se Se Se Ba Ba Se Se Se Se Se Se Ba Ba Se Se Se Se Se Se Ba Ba Se Se Se P Ga Ga P P Ga Ga P P Ga Ga P P Ga Ga P P Ga Ga P P Ga Ga P P Ga Ga P P Ga Ga P P Ga Ga P P Ga Ga P P Ga Ga P P Ga Ga P P Ga Ga P P Ga Ga P", "substrate_atoms": 48, "positions_from_the_learned_potential_A": [[1.35, 5.03, 7.4], [5.94, 2.3, 7.39], [7.3, 3.66, 8.78], [7.31, 0.02, 9.32], [3.65, 3.67, 9.31], [3.66, 0.01, 10.17], [2.22, 1.44, 11.4], [5.09, 5.88, 11.39], [1.41, 5.07, 11.57], [5.89, 2.24, 11.57], [0.0, 3.65, 12.87], [0.0, 0.0, 13.59], [3.65, 3.65, 13.59], [3.65, 0.0, 14.32], [2.26, 1.4, 15.65], [5.05, 5.91, 15.65], [1.4, 5.05, 15.77], [5.91, 2.26, 15.77], [0.0, 3.65, 17.1], [0.0, 0.0, 17.82], [3.65, 3.65, 17.82], [3.65, 0.0, 18.55], [2.26, 1.4, 19.88], [5.05, 5.91, 19.88], [1.4, 5.05, 20.0], [5.91, 2.26, 20.0], [0.0, 3.65, 21.33], [0.0, 0.0, 22.05], [3.65, 3.65, 22.05], [3.65, 0.0, 22.78], [2.26, 1.4, 24.11], [5.05, 5.91, 24.11], [1.4, 5.05, 24.22], [5.91, 2.26, 24.22], [0.0, 3.65, 25.56], [0.0, 0.0, 26.28], [3.65, 3.65, 26.28], [3.7, 7.26, 27.1], [2.23, 1.39, 28.31], [5.09, 5.88, 28.46], [1.41, 5.08, 28.48], [5.9, 2.2, 28.4], [7.27, 3.67, 29.71], [0.06, 0.21, 30.54], [3.65, 3.41, 30.44], [3.09, 6.22, 31.8], [1.73, 2.18, 32.89], [5.77, 5.82, 32.86], [3.57, 4.0, 53.09], [4.99, 4.01, 51.37], [2.14, 4.01, 51.37], [1.74, 2.19, 49.99], [1.74, 5.84, 49.99], [7.22, 5.82, 48.56], [3.56, 5.86, 48.56], [3.56, 4.01, 47.15], [7.22, 4.01, 47.12], [1.74, 0.36, 45.73], [1.74, 4.01, 45.73], [1.74, 2.19, 44.31], [1.74, 5.84, 44.31], [3.56, 2.19, 42.89], [3.56, 5.84, 42.89], [3.56, 4.01, 41.47], [7.22, 4.01, 41.47], [1.74, 0.36, 40.05], [1.74, 4.01, 40.05], [1.76, 2.19, 38.63], [1.74, 5.84, 38.62], [7.2, 5.86, 37.23], [7.2, 2.2, 37.29], [3.62, 4.02, 35.73], [7.19, 4.0, 35.86], [1.67, 0.42, 34.52], [1.7, 3.99, 34.46], [1.38, 5.89, 33.14], [7.22, 0.35, 53.09], [1.33, 0.36, 51.37], [5.79, 0.36, 51.37], [5.39, 5.84, 49.99], [5.39, 2.18, 49.99], [3.56, 2.16, 48.56], [7.22, 2.21, 48.56], [7.21, 0.36, 47.15], [3.56, 0.36, 47.12], [5.39, 4.01, 45.73], [5.39, 0.36, 45.73], [5.39, 5.84, 44.31], [5.39, 2.19, 44.31], [7.22, 5.84, 42.89], [7.22, 2.19, 42.89], [7.22, 0.36, 41.47], [3.56, 0.36, 41.47], [5.39, 4.01, 40.05], [5.39, 0.36, 40.05], [5.38, 5.84, 38.64], [5.36, 2.19, 38.65], [3.58, 2.19, 37.18], [3.58, 5.82, 37.2], [7.14, 0.41, 35.87], [3.58, 0.34, 35.78], [5.48, 3.82, 34.3], [5.39, 0.47, 34.32], [5.47, 2.13, 32.77]], "relaxed_positions_A": [[1.35, 5.03, 7.4], [5.94, 2.3, 7.39], [7.3, 3.66, 8.78], [7.31, 0.02, 9.32], [3.65, 3.67, 9.31], [3.66, 0.01, 10.17], [2.22, 1.44, 11.4], [5.09, 5.88, 11.39], [1.41, 5.07, 11.57], [5.89, 2.24, 11.57], [0.0, 3.65, 12.87], [0.0, 0.0, 13.59], [3.65, 3.65, 13.59], [3.65, 0.0, 14.32], [2.26, 1.4, 15.65], [5.05, 5.91, 15.65], [1.4, 5.05, 15.77], [5.91, 2.26, 15.77], [0.0, 3.65, 17.1], [0.0, 0.0, 17.82], [3.65, 3.65, 17.82], [3.65, 0.0, 18.55], [2.26, 1.4, 19.88], [5.05, 5.91, 19.88], [1.4, 5.05, 20.0], [5.91, 2.26, 20.0], [0.0, 3.65, 21.33], [0.0, 0.0, 22.05], [3.65, 3.65, 22.05], [3.65, 0.0, 22.78], [2.26, 1.4, 24.11], [5.05, 5.91, 24.11], [1.4, 5.05, 24.22], [5.91, 2.26, 24.22], [0.0, 3.65, 25.56], [0.0, 0.0, 26.28], [3.65, 3.65, 26.28], [3.69, 7.26, 27.04], [2.23, 1.39, 28.27], [5.06, 5.92, 28.44], [1.39, 5.07, 28.5], [5.91, 2.24, 28.39], [7.25, 3.68, 29.75], [0.05, 0.29, 30.58], [3.66, 3.36, 30.47], [3.09, 6.24, 31.72], [1.74, 2.18, 32.87], [5.78, 5.79, 32.85], [3.58, 4.0, 53.09], [5.0, 4.01, 51.37], [2.15, 4.01, 51.37], [1.75, 2.18, 50.0], [1.75, 5.84, 50.0], [7.23, 5.81, 48.56], [3.57, 5.86, 48.56], [3.57, 4.01, 47.16], [7.23, 4.01, 47.13], [1.75, 0.36, 45.73], [1.75, 4.01, 45.73], [1.75, 2.18, 44.31], [1.75, 5.84, 44.31], [3.57, 2.18, 42.89], [3.57, 5.84, 42.89], [3.57, 4.01, 41.47], [7.23, 4.01, 41.47], [1.75, 0.36, 40.05], [1.75, 4.01, 40.05], [1.77, 2.18, 38.63], [1.75, 5.83, 38.62], [7.22, 5.85, 37.21], [7.21, 2.2, 37.27], [3.64, 4.01, 35.72], [7.19, 4.0, 35.83], [1.7, 0.46, 34.51], [1.72, 3.95, 34.44], [1.46, 5.89, 33.16], [7.23, 0.35, 53.09], [1.34, 0.36, 51.37], [5.8, 0.35, 51.37], [5.4, 5.84, 50.0], [5.4, 2.18, 50.0], [3.58, 2.16, 48.56], [7.23, 2.2, 48.56], [7.23, 0.36, 47.16], [3.57, 0.36, 47.13], [5.4, 4.01, 45.73], [5.4, 0.36, 45.73], [5.4, 5.84, 44.31], [5.4, 2.18, 44.31], [7.23, 5.84, 42.89], [7.23, 2.18, 42.89], [7.23, 0.36, 41.47], [3.57, 0.36, 41.47], [5.4, 4.01, 40.05], [5.4, 0.36, 40.05], [5.39, 5.84, 38.64], [5.38, 2.19, 38.65], [3.59, 2.19, 37.17], [3.59, 5.82, 37.19], [7.15, 0.4, 35.85], [3.61, 0.34, 35.77], [5.47, 3.77, 34.26], [5.41, 0.48, 34.28], [5.47, 2.11, 32.71]], "largest_force_eV_per_A": 0.033}, "notes_on_the_results": {"warnings": ["BaSe₃'s bare levels, and so the dipole, are those of its partly filled plane, and may be far from a real surface's. So may the line-up, where the crystals hardly bond.", "The slab of GaP carries a field, by which its levels are put 0.15 eV higher at the interface than in its middle. The values are less sure for that.", "Alone, the slab of GaP has states deep in its gap, as a face that isn't fully reconstructed does. Its bare levels, the dipole and the work may therefore be far from a real surface's, and so may the line-up where the crystals hardly bond.", "The joined cell has next to no gap in r²SCAN, so the offsets depend on how the states there are filled.", "The joined cell has rearranged, moving an atom of Se in BaSe₃ by 1.3 Å, and another search could end elsewhere.", "The crystals have begun to react or mix, and the values include that. These atoms have lost at least half of their shortest bonds to their own crystal, and are bonded to the other: 1 Se of BaSe₃ (from Se to P) and 1 Se of BaSe₃ (from Se to Ga)."]}, "run_times": ["structure search with the learned potential PET-MAD and D3 (104 atoms): 245 s on 16 vCPUs (AMD EPYC).", "r²SCAN+rVV10 potentials and edges of a bulk crystal in our DFT code, 2 runs (2 to 8 atoms): 3 to 6 s each on 16 vCPUs (AMD EPYC).", "HSE06 band edges of a bulk crystal in our DFT code, 2 runs (2 to 8 atoms): 8 to 23 s each on 16 vCPUs (AMD EPYC, Intel Xeon).", "r²SCAN+rVV10 relaxation of a slab in our DFT code, 5 runs (48 to 104 atoms): 38 to 377 s each on 16 vCPUs (AMD EPYC, Intel Xeon).", "r²SCAN+rVV10 single point of a slab in our DFT code, 5 runs (48 to 104 atoms): 37 to 299 s each on 16 vCPUs (AMD EPYC, Intel Xeon)."]}